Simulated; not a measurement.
{"series": "Adsorption of F on AlN(0001)", "what_changes": "how the surface is ended", "about": "These values are gathered from the members' own records, and the series may have further members that aren't given here. A pair of members is compared in the methods that have both. The methods disagree on it if two put it in opposite orders, each by more than any stated margin, and it's otherwise too close to tell if one is within that margin. Signs are counted likewise. A percentage is null where the mean size is within the margin. Agreement between methods doesn't show that they're right.", "quantities": [{"quantity": "adsorption energy, in eV", "methods_and_checks": ["Plane-wave PAW DFT, with one adsorbate in a periodic slab's cell. A learned potential proposed the poses, r²SCAN+rVV10 relaxed the best, and the other functionals took its lowest structure, which they relaxed again on metals and left as it was elsewhere, so another form may be lower in them. Each value is for the lowest structure found in which the adsorbate stays whole, counted from the clean slab and the free adsorbate, and is negative for binding. A member that reacted in every start, or in effect in its lowest structure, is missing. Reactions weren't searched for and no barrier was calculated, so a member with no remark on a lower product may be only metastable too. Members can also differ in their cell, as each one's coverage shows, and unlike surfaces in their slab's thickness and in how fully they're ended."], "members": [{"member": "AlN(0001), with three F for every four top Al atoms", "note": "1.0 per nm²; F bonded to the surface's Al at 1.95 Å, with 1 Al–N and 3 Al–F bonds of the slab opened; its class is unchecked against measurements", "r²SCAN+rVV10": -3.07, "rev-vdW-DF2": -3.06, "RPBE-D3": -2.66, "HSE06-D3": -2.61, "ωB97M-V": -2.75}, {"member": "AlN(0001), with NH₂ on three in four of the top Al atoms and NH₃ on the rest", "note": "1.0 per nm²; hydrogen-bonded; its class is unchecked against measurements", "r²SCAN+rVV10": -2.35, "rev-vdW-DF2": -2.63, "RPBE-D3": -2.36, "HSE06-D3": -2.04, "ωB97M-V": -1.85}, {"member": "AlN(0001), with OH on three in four of the top Al atoms and H₂O on the rest", "note": "1.0 per nm²; F bonded to the surface's Al at 1.72 Å, hydrogen-bonded, with 1 Al–N and 3 O–H bonds of the slab opened; counted from a metastable form of the clean slab; its class is unchecked against measurements", "r²SCAN+rVV10": -2.17, "rev-vdW-DF2": -2.21, "RPBE-D3": -1.68, "HSE06-D3": -1.77, "ωB97M-V": -1.76}], "agreement": {"margin": 0.05, "all methods": {"on_each_member's_sign": {"agree": 3, "disagree": 0}, "on_each_pair's_order": {"agree": 3, "disagree": 0}}, "rev-vdW-DF2 against r²SCAN+rVV10": {"on_each_member's_sign": {"agree": 3, "disagree": 0}, "on_each_pair's_order": {"agree": 3, "disagree": 0}, "mean_difference": -0.103, "mean_absolute_difference_as_percent_of_the_mean_size": 4.3, "mean_absolute_difference_in_changes_between_members_as_percent_of_their_mean_size": 32.2}, "RPBE-D3 against r²SCAN+rVV10": {"on_each_member's_sign": {"agree": 3, "disagree": 0}, "on_each_pair's_order": {"agree": 3, "disagree": 0}, "mean_difference": 0.297, "mean_absolute_difference_as_percent_of_the_mean_size": 12.0, "mean_absolute_difference_in_changes_between_members_as_percent_of_their_mean_size": 55.6}, "HSE06-D3 against r²SCAN+rVV10": {"on_each_member's_sign": {"agree": 3, "disagree": 0}, "on_each_pair's_order": {"agree": 3, "disagree": 0}, "mean_difference": 0.39, "mean_absolute_difference_as_percent_of_the_mean_size": 15.4, "mean_absolute_difference_in_changes_between_members_as_percent_of_their_mean_size": 16.7}, "ωB97M-V against r²SCAN+rVV10": {"on_each_member's_sign": {"agree": 3, "disagree": 0}, "on_each_pair's_order": {"agree": 3, "disagree": 0}, "mean_difference": 0.41, "mean_absolute_difference_as_percent_of_the_mean_size": 16.2, "mean_absolute_difference_in_changes_between_members_as_percent_of_their_mean_size": 20.0}}}]}